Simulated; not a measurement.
{"formula": "Li2MnSiSe4", "space_group": "Pmn2_1", "property": "magnetic ground state among collinear orders", "method": {"name": "r²SCAN", "program": "dft", "known_error": "On insulators without a U in our tests, it told rightly whether a magnet has a net moment or is an antiferromagnet in 124 of 135, missed measured ordered moments by 0.4 μB on average, and gave an order to 9 of 22 that really have none. Its competing phases and elements may have used any of our builds. Put on one zero, their energies agreed within 0.13 meV per atom in nine of ten, but about one magnetic run in fifty ended in another state."}, "notes": ["The moments are spins alone, and a site's is that within a sphere whose radius is about 0.4 of its atom's shortest bond."], "caution": "Some of these results are doubtful; see the notes after them.", "structure": {"cell": {"a": 7.932, "b": 7.139, "c": 6.604}, "sites": [["Li", "4b", 0.2453, 0.1723, 0], ["Mn", "2a", 0, 0.3529, 0.4951], ["Si", "2a", 0, 0.6697, 0.9988], ["Se", "2a", 0, 0.3705, 0.8817], ["Se", "2a", 0, 0.6774, 0.3439], ["Se", "4b", 0.2329, 0.8274, 0.886]], "relaxed_in": "r²SCAN", "starting_structure": "a guess, made by putting other elements into another crystal's structure, and relaxing or resizing it with learned potentials"}, "values": {"magnetic_order": "antiferromagnetic", "kind_of_order_is_decided_in_this_method": true, "net_moment_μB_per_formula_unit": 0.0, "site_moments_μB": {"Mn": [4.31, -4.31]}, "list_of_orders": [{"order": "the ground state's order (spins opposed in half of the Mn–Mn pairs at 5.57 Å, all at 6.60 Å and none at 7.14 Å)", "energy_meV_per_magnetic_atom": -5.2}, {"order": "spins opposed in half of the Mn–Mn pairs at 5.57 Å, none at 6.60 Å and none at 7.14 Å", "energy_meV_per_magnetic_atom": -2.8}, {"order": "spins opposed in half of the Mn–Mn pairs at 5.57 Å, all at 6.60 Å and all at 7.14 Å", "energy_meV_per_magnetic_atom": -2.7}, {"order": "spins opposed in half of the Mn–Mn pairs at 5.57 Å, none at 6.60 Å and all at 7.14 Å", "energy_meV_per_magnetic_atom": -2.7}, {"order": "spins opposed in all of the Mn–Mn pairs at 5.57 Å, none at 6.60 Å and all at 7.14 Å", "energy_meV_per_magnetic_atom": -1.3}, {"order": "parallel spins", "energy_meV_per_magnetic_atom": 0}]}, "ground_state": {"method": "r²SCAN", "program": "dft", "energy_above_hull_meV_per_atom": 0}, "notes_on_the_results": {"notes": ["By their coarse meshes of k-points, the list's energies can be several meV off.", "Spins are opposed in half of the Mn–Mn pairs at 5.57 Å and in all at 6.60 Å. The spins form alternating (101) layers, 5.1 Å apart.", "This is the lowest state found from eight collinear starts. The list's distances and energies, per Mn, are from rougher runs with fewer k-points, on the structure relaxed from parallel spins. With the full k-points, and relaxed only where that promised a gain, this state lies 4.9 meV per Mn below parallel spins. Relaxing this order promised next to no gain, so its structure is the one to which the parallel start relaxed. The list leaves out further states, from −1.3 up.", "Without a U, the gap in r²SCAN of a compound with moments on an open d shell can be several times too narrow."]}}